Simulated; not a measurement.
{"material": "R-3c Ga₂O₃(10-11) on C2/c MgGeO₃(110)", "family": "junctions of semiconductors and insulators", "design": {"substrate": "MgGeO3", "film": "Ga2O3 R-3c", "fit": 1}, "method": "One abrupt interface between two stoichiometric slabs in vacuum, at 0 K, with the film strained to the substrate. Indices are on the axes of each space group's standard setting. Each crystal was relaxed beforehand in r²SCAN+rVV10 in VASP. The learned potential PET-MAD ranked its faces and endings, and with D3 chose the arrangement, and but for magnetic metals and some other magnets set the film's thinning and inner displacements and each slab's far face, which DFT holds as they are. r²SCAN+rVV10 in our DFT code (PAW, 480 eV, dipole correction) relaxed up to 6 Å on each side of the interface, and the same atoms of each slab alone, for up to three pairs of endings. The values are those of the pair with the highest work of separation less the cost of its two cuts, which is the potential's less what the bare slabs gain in DFT. Band edges are those of the unstrained bulk crystals in HSE06, plus any spin–orbit shift from r²SCAN in VASP, lined up by the atoms' potentials in each slab's middle, and followed to the interface along any field there.", "check_against_measurements": {"summary": "The valence offsets were compared with published measurements on 103 pairs, whatever face was measured, and the conduction offsets on 40, many of them derived from measured gaps. They were 0.91 and 0.93 eV off (root mean square). Half of the valence offsets were within 0.38 eV, but 19 missed by over 1 eV, and the worst by 3.9 eV. Sorted afterwards, those with a face that is said to be made neutral by a partly filled plane, or with a warning of a field, did no better than predicting no change, and those with a gap of over 6 eV were about 1.2 eV off. The work and the dipole are unchecked. About a fifth of the library was added after this comparison: most of its magnets, ordered alloys and semimetals, every crystal of over 24 atoms, and those with Pr, Nd or a noble gas.", "properties": {"valence offset": {"bar": "missed, with a mean error in a change of 0.92 eV, against a bar of 0.35 and 1.76 for predicting no change", "least_change_taken_as_resolved": "0.95 eV"}, "conduction offset": {"bar": "missed, with a mean error in a change of 0.70 eV, against a bar of 0.35 and 1.42 for predicting no change", "least_change_taken_as_resolved": "0.95 eV"}}}, "known_limit": "Our DFT code often warns that a k-mesh, which is shifted off Γ, lacks the crystal's symmetry. For 107 bulk crystals with that warning, the HSE06 gaps were within 0.1 eV of VASP's. Its effect on the slabs is untested.", "warnings": ["Nothing tests how far the two crystals would react in time, or whether this interface could be grown. Other faces, endings or oxygen contents can give very different values."], "substrate": {"formula": "MgGeO3", "space_group": "C2/c", "lattice_lengths_A": [9.559, 8.865, 5.145], "face": "(110)", "cells_in_the_ending": 1, "outer_planes_before_relaxing": "O, MgO at 0.6 Å, GeO at 1.2 Å, MgO at 1.6 Å", "on_the_relaxed_bare_face": "each element's outermost atom lies at a depth of 0.0 Å for O, 0.7 Å for Mg and 1.0 Å for Ge", "hse06_gap_eV": 4.59, "r2scan_rvv10_gap_without_spin_orbit_coupling_eV": 3.4, "spin_orbit_coupling_included": true, "bare_ionisation_energy_eV": 8.17, "bare_electron_affinity_eV": 3.58}, "film": {"formula": "Ga2O3", "space_group": "R-3c", "lattice_lengths_A": [4.985, 4.985, 13.421], "face": "(10-11)", "cells_in_the_ending": 1, "outer_planes_before_relaxing": "O, Ga at 0.4 Å, O at 0.8 Å, Ga at 1.2 Å", "on_the_relaxed_bare_face": "each element's outermost atom lies at a depth of 0.0 Å for O and 0.7 Å for Ga", "note": "The lattice lengths are the unstrained crystal's, and the bare levels the strained film's.", "hse06_gap_eV": 4.63, "r2scan_rvv10_gap_without_spin_orbit_coupling_eV": 3.53, "spin_orbit_coupling_included": true, "bare_ionisation_energy_eV": 9.11, "bare_electron_affinity_eV": 4.47}, "fit": "3 cells of Ga₂O₃(10-11) on 2 of MgGeO₃(110), with [01-1-1] along [001], in 66.5 Å² and 255 atoms; the film is strained by −2.1% and −3.4% in the plane and +2.3% along its normal", "values": {"valence_offset_eV": -0.15, "conduction_offset_eV": -0.11, "work_of_separation_J_per_m2": 1.28, "shortest_distance_across_A": 1.86, "interface_dipole_eV": 0.79, "alignment": "between types I and II, as the two conduction edges are nearly level"}, "standard_errors": {}, "definitions": {"valence_offset_eV": "The film's valence edge less the substrate's.", "conduction_offset_eV": "The film's conduction edge less the substrate's.", "work_of_separation_J_per_m2": "The energy to part the interface into two relaxed slabs, with the film still strained.", "shortest_distance_across_A": "The shortest distance between an atom of the substrate and one of the film.", "interface_dipole_eV": "How far joining raises the film's levels against the substrate's, from where a common vacuum level puts them."}, "search": ["the learned potential PET-MAD, with D3's dispersion, relaxed 32 placings, and has a work of separation of 1.25 J/m² for this one", "MgGeO₃ ends, before relaxing and in one cell of its face, in O, MgO at 0.6 Å, GeO at 1.2 Å, MgO at 1.6 Å", "Ga₂O₃ ends, before relaxing and in one cell of its face, in O, Ga at 0.4 Å, O at 0.8 Å, Ga at 1.2 Å"], "other_endings": [], "bonding": "shortest distance across 1.86 Å (Ga–O, the film's atom first); contacts within 1.17 times their covalent radii and 0.7 Å of both atoms' shortest: Ga–O 6.0 per nm² at 1.86–1.99 Å, O–Ge 1.5 per nm² at 1.90 Å, O–Mg 6.0 per nm² at 1.93–2.30 Å", "structure": {"cell_A": [[5.145, 0.0, 0.0], [-1.734, 12.921, 0.0], [0.0, 0.0, 51.84]], "symbols": "O Mg O Ge O Mg O O Ge O O Ge O O Mg O Ge O Mg O O Mg O Ge O Mg O O Ge O O Ge O O Mg O Ge O Mg O O Mg O Ge O Mg O O Ge O O Ge O O Mg O Ge O Mg O O Mg O Ge O Mg O O Ge O O Ge O O Mg O Ge O Mg O O Mg O Ge O Mg O O Ge O O Ge O O Mg O Ge O Mg O O Mg O Ge O Mg O O Ge O O Ge O O Mg O Ge O Mg O O Ga O Ga O O Ga O Ga O O Ga O Ga O O Ga O Ga O O Ga O Ga O O Ga O Ga O O Ga O Ga O O Ga O Ga O O Ga O Ga O O Ga O Ga O O Ga O Ga O O Ga O Ga O O Ga O Ga O O Ga O Ga O O Ga O Ga O O Ga O Ga O O Ga O Ga O O Ga O Ga O O Ga O Ga O O Ga O Ga O O Ga O Ga O O Ga O Ga O O Ga O Ga O O Ga O Ga O O Ga O Ga O O Ga O Ga O O Ga O Ga O", "substrate_atoms": 120, "positions_from_the_learned_potential_A": [[3.57, 6.32, 6.58], [3.73, 1.53, 7.24], [2.98, 3.43, 7.21], [3.66, 4.98, 7.61], [2.01, 1.02, 7.94], [1.35, 2.86, 8.37], [0.24, 4.7, 8.19], [4.75, 1.97, 8.88], [1.08, 6.11, 8.97], [2.77, 5.46, 9.17], [2.3, 2.82, 10.18], [3.99, 2.24, 10.38], [-0.5, 12.86, 10.5], [-0.29, 3.66, 11.06], [3.81, 5.56, 11.12], [3.89, 0.99, 11.58], [1.4, 3.4, 11.63], [2.15, 4.87, 12.04], [2.13, 0.2, 12.34], [1.31, 2.1, 12.76], [-0.5, 5.88, 13.09], [4.7, 1.31, 13.52], [3.81, 3.11, 13.81], [-0.59, 4.58, 14.25], [2.94, 0.52, 14.25], [2.13, 2.4, 14.67], [1.11, 4.31, 14.8], [0.44, 1.5, 15.33], [1.98, 5.74, 15.48], [3.69, 5.17, 15.72], [3.14, 2.42, 16.58], [4.84, 1.85, 16.82], [1.23, 6.09, 16.98], [0.57, 3.29, 17.5], [-0.45, 5.2, 17.64], [4.75, 0.62, 18.05], [2.27, 3.01, 18.05], [3.02, 4.49, 18.49], [2.13, 6.28, 18.79], [2.17, 1.72, 19.21], [0.37, 5.5, 19.54], [0.42, 0.93, 19.97], [4.65, 2.72, 20.29], [0.26, 4.2, 20.69], [3.8, 0.17, 20.74], [2.98, 2.04, 21.19], [1.94, 3.94, 21.28], [1.32, 1.26, 21.98], [2.81, 5.37, 21.94], [-0.64, 4.78, 22.14], [4.22, 2.3, 23.46], [0.72, 1.58, 23.56], [2.05, 5.65, 23.45], [1.59, 2.95, 24.37], [0.31, 4.77, 23.97], [0.44, 0.19, 24.61], [3.32, 2.51, 25.04], [3.85, 4.3, 25.28], [3.0, 6.16, 25.13], [2.8, 0.85, 25.37], [2.7, 12.78, 6.58], [2.87, 7.99, 7.24], [2.11, 9.89, 7.21], [2.79, 11.44, 7.61], [1.15, 7.48, 7.94], [0.49, 9.32, 8.37], [-0.63, 11.16, 8.19], [3.89, 8.43, 8.88], [0.21, 12.57, 8.97], [1.9, 11.92, 9.17], [1.43, 9.28, 10.18], [3.12, 8.7, 10.38], [0.36, 6.4, 10.5], [-1.16, 10.12, 11.06], [2.94, 12.02, 11.12], [3.02, 7.45, 11.58], [0.53, 9.87, 11.63], [1.28, 11.33, 12.04], [1.26, 6.66, 12.34], [0.44, 8.56, 12.76], [-1.36, 12.34, 13.09], [3.83, 7.77, 13.52], [2.94, 9.57, 13.81], [-1.46, 11.04, 14.25], [2.08, 6.98, 14.25], [1.26, 8.86, 14.67], [0.25, 10.77, 14.8], [-0.42, 7.96, 15.33], [1.12, 12.2, 15.48], [2.82, 11.63, 15.72], [2.27, 8.88, 16.58], [3.97, 8.31, 16.82], [0.37, 12.55, 16.98], [-0.3, 9.75, 17.5], [-1.31, 11.66, 17.64], [3.88, 7.08, 18.05], [1.4, 9.48, 18.05], [2.15, 10.95, 18.49], [1.26, 12.74, 18.79], [1.31, 8.18, 19.21], [-0.5, 11.96, 19.54], [-0.45, 7.4, 19.97], [3.83, 9.2, 20.2], [-0.55, 10.65, 20.68], [2.94, 6.58, 20.7], [2.14, 8.49, 21.05], [1.16, 10.4, 21.18], [0.48, 7.59, 21.72], [2.02, 11.82, 21.92], [-1.42, 11.27, 22.11], [3.13, 8.52, 22.86], [-0.33, 7.92, 23.18], [1.27, 12.06, 23.41], [0.49, 9.39, 23.83], [-0.42, 11.29, 24.05], [-0.43, 6.64, 24.3], [2.22, 9.23, 24.24], [3.07, 10.58, 24.75], [2.13, 12.12, 25.43], [2.27, 8.0, 25.4], [3.43, 1.72, 45.26], [2.23, 2.79, 44.52], [1.03, 11.9, 44.39], [4.74, 1.64, 43.99], [-1.5, 12.86, 43.69], [1.94, 1.73, 42.92], [0.31, 12.81, 42.78], [4.39, 2.33, 42.22], [2.56, 2.92, 41.65], [1.7, 12.74, 41.42], [0.85, 0.1, 40.95], [4.59, 1.27, 40.58], [2.74, 1.92, 40.07], [2.25, 0.01, 39.67], [0.14, 2.48, 39.28], [4.11, 0.15, 38.85], [2.0, 2.62, 38.46], [1.53, 0.69, 38.01], [4.82, 1.37, 37.58], [3.4, 2.54, 37.18], [0.83, 2.84, 36.75], [-0.04, 12.63, 36.36], [4.99, 0.39, 35.92], [2.23, 2.77, 35.47], [2.41, 0.93, 35.08], [4.09, 2.91, 34.65], [4.27, 1.07, 34.26], [2.07, 12.07, 33.81], [0.22, 12.75, 33.37], [0.52, 0.99, 32.98], [3.1, 1.3, 32.55], [1.66, 2.45, 32.18], [0.41, 11.74, 31.73], [4.5, 1.17, 31.25], [3.01, 12.28, 30.87], [1.2, 1.31, 30.44], [-0.19, 12.44, 30.08], [3.78, 1.89, 29.62], [1.83, 2.56, 29.19], [1.19, 12.31, 28.83], [3.14, 12.64, 27.25], [3.74, 1.0, 27.92], [1.92, 1.5, 27.67], [1.3, 0.25, 26.42], [4.38, 2.36, 26.62], [1.14, 6.02, 45.26], [-0.07, 7.1, 44.52], [0.47, 3.28, 44.39], [2.45, 5.95, 43.99], [3.08, 4.24, 43.69], [-0.35, 6.04, 42.92], [-0.25, 4.19, 42.78], [2.1, 6.63, 42.22], [0.27, 7.23, 41.65], [1.14, 4.13, 41.42], [3.7, 4.41, 40.95], [2.29, 5.58, 40.58], [0.44, 6.23, 40.07], [-0.04, 4.32, 39.67], [2.99, 6.78, 39.28], [1.82, 4.46, 38.85], [-0.3, 6.92, 38.46], [4.39, 5.0, 38.01], [2.53, 5.68, 37.58], [1.11, 6.85, 37.18], [3.68, 7.15, 36.75], [4.55, 4.01, 36.36], [2.69, 4.69, 35.92], [-0.06, 7.08, 35.47], [0.11, 5.23, 35.08], [1.8, 7.22, 34.65], [1.98, 5.38, 34.26], [1.51, 3.45, 33.81], [-0.34, 4.13, 33.37], [3.38, 5.3, 32.98], [0.81, 5.6, 32.55], [-0.62, 6.78, 32.13], [-0.19, 3.13, 31.72], [2.21, 5.5, 31.31], [2.35, 3.66, 30.9], [3.99, 5.69, 30.43], [4.19, 3.82, 30.1], [1.33, 6.27, 29.75], [-0.49, 6.96, 29.04], [0.43, 3.74, 28.79], [2.94, 4.01, 28.42], [1.58, 5.29, 28.19], [-0.12, 5.84, 27.52], [4.31, 4.16, 27.18], [2.48, 6.26, 26.98], [-1.15, 10.33, 45.26], [2.79, 11.41, 44.52], [3.32, 7.59, 44.39], [0.16, 10.26, 43.99], [0.79, 8.55, 43.69], [2.5, 10.35, 42.92], [2.6, 8.5, 42.78], [-0.2, 10.94, 42.22], [3.12, 11.54, 41.65], [4.0, 8.43, 41.42], [1.4, 8.71, 40.95], [0.0, 9.89, 40.58], [3.29, 10.54, 40.07], [2.81, 8.63, 39.67], [0.7, 11.09, 39.28], [-0.47, 8.76, 38.85], [2.56, 11.23, 38.46], [2.09, 9.31, 38.01], [0.24, 9.99, 37.58], [-1.19, 11.16, 37.18], [1.39, 11.46, 36.75], [2.26, 8.32, 36.36], [0.4, 9.0, 35.92], [2.79, 11.38, 35.47], [2.97, 9.54, 35.08], [-0.49, 11.52, 34.65], [-0.32, 9.68, 34.26], [-0.78, 7.76, 33.81], [2.51, 8.44, 33.37], [1.08, 9.61, 32.98], [3.66, 9.91, 32.55], [2.26, 11.1, 32.14], [2.66, 7.43, 31.79], [-0.1, 9.88, 31.24], [0.02, 8.06, 30.83], [1.75, 9.96, 30.41], [1.91, 8.1, 30.23], [-0.78, 10.71, 29.43], [2.49, 11.02, 28.99], [3.16, 7.99, 28.91], [0.5, 8.55, 27.96], [-0.4, 10.14, 27.54], [2.87, 10.0, 27.41], [2.21, 8.15, 27.26], [0.27, 11.34, 26.24]], "relaxed_positions_A": [[3.57, 6.32, 6.58], [3.73, 1.53, 7.24], [2.98, 3.43, 7.21], [3.66, 4.98, 7.61], [2.01, 1.02, 7.94], [1.35, 2.86, 8.37], [0.24, 4.7, 8.19], [4.75, 1.97, 8.88], [1.08, 6.11, 8.97], [2.77, 5.46, 9.17], [2.3, 2.82, 10.18], [3.99, 2.24, 10.38], [-0.5, 12.86, 10.5], [-0.29, 3.66, 11.06], [3.81, 5.56, 11.12], [3.89, 0.99, 11.58], [1.4, 3.4, 11.63], [2.15, 4.87, 12.04], [2.13, 0.2, 12.34], [1.31, 2.1, 12.76], [-0.5, 5.88, 13.09], [4.7, 1.31, 13.52], [3.81, 3.11, 13.81], [-0.59, 4.58, 14.25], [2.94, 0.52, 14.25], [2.13, 2.4, 14.67], [1.11, 4.31, 14.8], [0.44, 1.5, 15.33], [1.98, 5.74, 15.48], [3.69, 5.17, 15.72], [3.14, 2.42, 16.58], [4.84, 1.85, 16.82], [1.23, 6.09, 16.98], [0.57, 3.29, 17.5], [-0.45, 5.2, 17.64], [4.75, 0.62, 18.05], [2.27, 3.01, 18.05], [3.02, 4.49, 18.49], [2.13, 6.28, 18.79], [2.17, 1.72, 19.21], [0.37, 5.5, 19.54], [0.42, 0.93, 19.97], [4.65, 2.72, 20.29], [0.25, 4.2, 20.69], [3.81, 0.17, 20.74], [2.98, 2.04, 21.19], [1.93, 3.93, 21.29], [1.32, 1.25, 21.98], [2.81, 5.37, 21.95], [-0.65, 4.77, 22.14], [4.23, 2.29, 23.48], [0.73, 1.57, 23.57], [2.05, 5.64, 23.46], [1.6, 2.93, 24.39], [0.31, 4.78, 23.97], [0.45, 0.18, 24.64], [3.33, 2.5, 25.05], [3.85, 4.3, 25.28], [3.01, 6.17, 25.13], [2.83, 0.83, 25.41], [2.7, 12.78, 6.58], [2.87, 7.99, 7.24], [2.11, 9.89, 7.21], [2.79, 11.44, 7.61], [1.15, 7.48, 7.94], [0.49, 9.32, 8.37], [-0.63, 11.16, 8.19], [3.89, 8.43, 8.88], [0.21, 12.57, 8.97], [1.9, 11.92, 9.17], [1.43, 9.28, 10.18], [3.12, 8.7, 10.38], [0.36, 6.4, 10.5], [-1.16, 10.12, 11.06], [2.94, 12.02, 11.12], [3.02, 7.45, 11.58], [0.53, 9.87, 11.63], [1.28, 11.33, 12.04], [1.26, 6.66, 12.34], [0.44, 8.56, 12.76], [-1.36, 12.34, 13.09], [3.83, 7.77, 13.52], [2.94, 9.57, 13.81], [-1.46, 11.04, 14.25], [2.08, 6.98, 14.25], [1.26, 8.86, 14.67], [0.25, 10.77, 14.8], [-0.42, 7.96, 15.33], [1.12, 12.2, 15.48], [2.82, 11.63, 15.72], [2.27, 8.88, 16.58], [3.97, 8.31, 16.82], [0.37, 12.55, 16.98], [-0.3, 9.75, 17.5], [-1.31, 11.66, 17.64], [3.88, 7.08, 18.05], [1.4, 9.48, 18.05], [2.15, 10.95, 18.49], [1.26, 12.74, 18.79], [1.31, 8.18, 19.21], [-0.5, 11.96, 19.54], [-0.45, 7.4, 19.97], [3.84, 9.2, 20.2], [-0.55, 10.65, 20.68], [2.94, 6.58, 20.71], [2.14, 8.49, 21.04], [1.16, 10.4, 21.19], [0.48, 7.58, 21.72], [2.03, 11.82, 21.93], [-1.41, 11.27, 22.13], [3.14, 8.52, 22.85], [-0.32, 7.92, 23.18], [1.29, 12.06, 23.43], [0.5, 9.39, 23.84], [-0.41, 11.29, 24.06], [-0.42, 6.64, 24.31], [2.23, 9.23, 24.23], [3.09, 10.57, 24.76], [2.15, 12.11, 25.44], [2.29, 8.0, 25.4], [3.42, 1.72, 45.26], [2.22, 2.8, 44.52], [1.02, 11.9, 44.39], [4.73, 1.65, 43.99], [-1.52, 12.86, 43.69], [1.93, 1.74, 42.92], [0.3, 12.81, 42.78], [4.38, 2.33, 42.22], [2.55, 2.93, 41.65], [1.69, 12.75, 41.42], [0.83, 0.11, 40.95], [4.57, 1.28, 40.58], [2.72, 1.93, 40.07], [2.24, 0.02, 39.68], [0.12, 2.48, 39.28], [4.1, 0.16, 38.85], [1.99, 2.62, 38.46], [1.52, 0.7, 38.02], [4.81, 1.38, 37.58], [3.39, 2.55, 37.18], [0.82, 2.85, 36.75], [-0.05, 12.64, 36.36], [4.97, 0.39, 35.92], [2.22, 2.78, 35.47], [2.4, 0.93, 35.08], [4.08, 2.92, 34.65], [4.26, 1.08, 34.26], [2.06, 12.07, 33.81], [0.21, 12.75, 33.37], [0.51, 1.0, 32.98], [3.09, 1.3, 32.55], [1.65, 2.46, 32.18], [0.4, 11.75, 31.73], [4.49, 1.18, 31.25], [3.0, 12.29, 30.87], [1.19, 1.32, 30.45], [-0.2, 12.44, 30.09], [3.77, 1.89, 29.62], [1.82, 2.57, 29.19], [1.17, 12.32, 28.84], [3.16, 12.64, 27.3], [3.74, 1.01, 27.92], [1.92, 1.51, 27.67], [1.31, 0.24, 26.43], [4.38, 2.37, 26.64], [1.13, 6.03, 45.26], [-0.08, 7.11, 44.52], [0.46, 3.29, 44.39], [2.44, 5.96, 43.99], [3.07, 4.25, 43.69], [-0.36, 6.05, 42.92], [-0.26, 4.2, 42.78], [2.09, 6.64, 42.22], [0.26, 7.24, 41.65], [1.13, 4.13, 41.42], [3.69, 4.41, 40.95], [2.28, 5.59, 40.58], [0.43, 6.24, 40.07], [-0.05, 4.32, 39.68], [2.98, 6.79, 39.28], [1.81, 4.46, 38.85], [-0.31, 6.93, 38.46], [4.37, 5.01, 38.02], [2.52, 5.69, 37.58], [1.09, 6.86, 37.18], [3.67, 7.16, 36.75], [4.54, 4.02, 36.36], [2.68, 4.7, 35.92], [-0.07, 7.08, 35.47], [0.1, 5.24, 35.08], [1.79, 7.22, 34.65], [1.96, 5.38, 34.26], [1.5, 3.46, 33.81], [-0.35, 4.14, 33.37], [3.37, 5.31, 32.98], [0.79, 5.61, 32.55], [-0.63, 6.79, 32.13], [-0.2, 3.14, 31.73], [2.2, 5.5, 31.31], [2.34, 3.67, 30.91], [3.99, 5.69, 30.44], [4.19, 3.82, 30.1], [1.32, 6.27, 29.76], [-0.5, 6.96, 29.04], [0.42, 3.74, 28.8], [2.93, 4.03, 28.44], [1.56, 5.29, 28.2], [-0.14, 5.84, 27.53], [4.29, 4.17, 27.18], [2.45, 6.25, 26.98], [-1.16, 10.34, 45.26], [2.77, 11.41, 44.52], [3.31, 7.6, 44.39], [0.14, 10.26, 43.99], [0.78, 8.56, 43.69], [2.49, 10.35, 42.92], [2.59, 8.51, 42.78], [-0.21, 10.95, 42.22], [3.11, 11.54, 41.65], [3.98, 8.44, 41.42], [1.39, 8.72, 40.95], [-0.01, 9.9, 40.58], [3.28, 10.54, 40.07], [2.8, 8.63, 39.68], [0.68, 11.1, 39.28], [-0.48, 8.77, 38.85], [2.54, 11.24, 38.46], [2.08, 9.31, 38.02], [0.23, 9.99, 37.58], [-1.2, 11.16, 37.18], [1.38, 11.46, 36.75], [2.24, 8.33, 36.36], [0.39, 9.01, 35.92], [2.78, 11.39, 35.47], [2.96, 9.55, 35.08], [-0.51, 11.53, 34.65], [-0.33, 9.69, 34.26], [-0.79, 7.77, 33.81], [2.5, 8.45, 33.37], [1.07, 9.61, 32.98], [3.65, 9.92, 32.55], [2.24, 11.1, 32.14], [2.65, 7.44, 31.79], [-0.12, 9.89, 31.23], [0.01, 8.07, 30.83], [1.74, 9.97, 30.41], [1.89, 8.11, 30.23], [-0.79, 10.7, 29.44], [2.48, 11.03, 28.99], [3.15, 7.99, 28.91], [0.49, 8.54, 27.97], [-0.41, 10.14, 27.54], [2.86, 10.0, 27.41], [2.2, 8.15, 27.26], [0.28, 11.33, 26.25]], "largest_force_eV_per_A": 0.029}, "run_times": ["structure search with the learned potential PET-MAD and D3 (255 atoms): 1,040 s on 16 vCPUs (AMD EPYC).", "r²SCAN+rVV10 potentials and edges of a bulk crystal in our DFT code, 2 runs (10 to 20 atoms): 5 to 7 s each on 16 vCPUs (AMD EPYC).", "HSE06 band edges of a bulk crystal in our DFT code, 2 runs (10 to 20 atoms): 7 to 10 s each on 16 vCPUs (AMD EPYC).", "r²SCAN+rVV10 relaxation of a slab in our DFT code, 3 runs (120 to 255 atoms): 146 to 1,627 s each on 16 vCPUs (Intel Xeon).", "r²SCAN+rVV10 single point of a slab in our DFT code, 3 runs (120 to 255 atoms): 90 to 488 s each on 16 vCPUs (Intel Xeon)."]}